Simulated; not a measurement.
{"formula": "Cs2Cu3ZnF12", "space_group": "R-3m", "property": "plasma frequency and Fermi velocity", "method": {"name": "r²SCAN", "program": "The DFT code and BoltzTraP2 26.3.1", "known_error": "In our tests on 28 metals, its plasma frequencies missed the measured ones by 13% in the median and were mostly too high, most of all in the magnets Fe and FeSn, at 1.7 and 2.6 times the measured."}, "notes": ["BoltzTraP2 interpolated the bands from 1099 irreducible k-points. The sums over the Fermi surface are at 300 K, without spin–orbit coupling, averaged over magnetic domains. The plasma frequency is Drude's, unscreened. All electrons are taken to have one mean free path λ, which isn't calculated. Correlations that make electrons heavier are left out.", "These are the figures of the magnetic order that is given, and can change much with that order.", "The remaining notes are on the crystal's structure and ground state.", "Without a U, r²SCAN can turn an insulating oxide or halide with moments into a metal.", "r²SCAN can give a metal moments that are too large, or that the real one lacks, and can choose the wrong order."], "caution": "Some of these results are doubtful; see the notes after them.", "values": {"plasma_frequency_eV": 1.21, "rms_fermi_velocity_1e5_m_per_s": 1.74, "resistivity_times_mean_free_path_1e-16_ohm_m2": 76.6, "lowest_plasma_frequency_eV": 0.09, "highest_plasma_frequency_eV": 1.48, "resistivity_times_mean_free_path_along_best_axis_1e-16_ohm_m2": 51.3, "resistivity_times_mean_free_path_along_worst_axis_1e-16_ohm_m2": null, "spin_polarisation_of_current_percent": -64}, "structure": {"cell": {"a": 7.265, "c": 17.558}, "sites": [["Cs", "6c", 0, 0, 0.3762], ["Cu", "9d", 0.5, 0, 0.5], ["Zn", "3a", 0, 0, 0], ["F", "18h", 0.1279, 0.8721, 0.1861], ["F", "18h", 0.1343, 0.8657, 0.938]], "relaxed_in": "r²SCAN", "starting_structure": "a guess, made by putting other elements into another crystal's structure, and relaxing or resizing it with learned potentials"}, "ground_state": {"method": "r²SCAN", "program": "dft", "energy_above_hull_meV_per_atom": 0, "magnetic_order": "ferrimagnetic", "kind_of_order_is_decided_in_this_method": false}, "notes_on_the_results": {"notes": ["The plasma frequency is 1.48 eV in the ab plane and 0.09 along c, with a root mean square of 1.21.", "The resistivity times λ is 51.3 × 10⁻¹⁶ Ω m² in the ab plane and 5700 along c, with a harmonic mean of 76.6. A product of over 999 isn't given as a value, since it is only rough, and the k-mesh's noise can make it far too low.", "The mean plasma frequency is 0.51 eV for the majority spin and 1.10 eV for the minority spin, which add in squares. In these sums the two spins have 0.22 and 0.06 states per eV and atom, with root-mean-square velocities of 0.83 and 3.45 × 10⁵ m/s. With one relaxation time, the current's spin polarisation is 64%, in favour of the minority spin.", "A plasma frequency under 0.2 eV may be mostly the k-mesh's noise.", "The remaining notes are on the crystal's structure and ground state.", "The crystal's relaxation began in space group R-3 with 18 atoms in the primitive cell, and ended within 0.03 Å of the higher symmetry of space group R-3m.", "The magnetic order is undecided, since the lowest states are too close to rank with confidence.", "In its magnetic order, a distortion strains the crystal by up to 1.0% and shifts atoms by up to 0.02 Å, which is averaged out in the structure that is given.", "The ground state's Fermi level lies about 0.4 eV above a gap of about 0.4 eV, with 1 electron between them for every 18 atoms."]}, "run_times": {"this_property": ["r²SCAN single point with band energies, 7 runs (18 atoms, 400 k-points, spin-polarised): from 1.9 min (bands at 172 k-points) to 3.1 min (bands at 367 k-points) on 16 vCPUs (Intel Xeon), summing to 17 min.", "BoltzTraP2, band interpolation and Boltzmann transport, 3 runs (18 atoms, 3 bands): from 2 s (172 irreducible k-points) to 6 s (1,099 irreducible k-points) on 4 vCPUs (AMD EPYC), summing to 11 s.", "Together these used 4.7 vCPU-hours."]}}